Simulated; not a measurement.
{"reaction": "WH2Cp2 + HCOOH → WH(HCOO)Cp2 + H2", "what": "Protolysis in the gas: the HCOO of HCOOH takes the place of H on W, and that leaves with its H.", "abbreviations": {"Cp": "cyclopentadienyl, C5H5", "HCOO": "formate"}, "about": "One reaction of two uncharged molecules in the gas. The first is a precursor for atomic layer or chemical vapour deposition, a fragment of one or the product of its earlier exchanges, and the other a co-reactant, etchant, by-product or radical that it may meet. Such reactions run where doses overlap, and are only analogues of those on a surface. The reaction was listed by rule, so the same pair may react faster in another way, and its molecules may never have been made. Each is taken as a monomer, though some, such as BH3 and many of Al's, dimerise. Formulas show which atoms are joined, and no multiple bonds.", "method": {"program": "PySCF 2.15.1, in Gaussian basis sets with density fitting. Elements beyond Kr have scalar-relativistic core potentials, and lighter ones no relativity.", "search": "The learned potential OrbMol-v2 searched each molecule's shapes, conformers and spins. It sought the path from random guesses with the bonds half made, and by drawing the free molecules together, and followed each saddle down on both sides. Isomers of one complex are taken to interconvert freely.", "structures": "The lowest few forms of each molecule and the lowest path's saddles were relaxed in ωB97X-D3(BJ), in def2-TZVP with def2-SVP on C and H. So were that path's intermediates, and the reactants' complex and the deepest one where the potential binds them by over 34 kJ/mol, in one whole spin. That functional also gave the harmonic vibrations (by finite differences), the dipoles, the Mayer bond orders and the Hirshfeld charges, whose free atoms are spherical, spin-restricted Hartree–Fock ones.", "energies": "Single points on those structures in def2-TZVPD, with no counterpoise correction. ωB97M-V is the main method, and each molecule has the spin that is lowest in it. Open shells are unrestricted, and so is a singlet saddle, pair's complex or molecule with a partly filled d shell, where ωB97X-D3(BJ) finds that lower. Those states were tested for stability only in that functional, from which the others start. The d⁰ molecules of Cr, Ru and Os were tested too, unless a doubt says otherwise, but are taken as open shells only where all four functionals prefer that by 8 kJ/mol or more, since exact exchange favours it. Other singlet molecules are restricted and untested. r²SCAN has no exact exchange, and usually puts barriers too low. Spin–orbit coupling is left out, but for the levels of free O, OH and halogen atoms, which are from separate first-order PBE0 runs in our DFT code.", "thermal_terms": "Ideal gases at 1 bar, of rigid rotors with unscaled harmonic vibrations, each in one conformer. The entropy of modes under about 100 cm⁻¹ is damped by Grimme's formula. All the methods share these terms.", "rates": "Transition-state theory from the free reactants over each saddle, with Eckart's tunnelling. That is in series with their meeting, as hard spheres 5 Å across, and with the products' parting, by detailed balance with such a meeting (or for a single product, with its falling apart at kT/h). They're forward rates, in the limit of high pressure, with any complex in a steady state. An error of 10 kJ/mol changes one eightfold at 300 °C. The shared entropies' error can be tenfold too, and isn't in the spread."}, "known_errors": ["Against measurements on small molecules, ωB97M-V missed three of our five marks. Its reaction enthalpies are off by 7 kJ/mol on average (8%) in 27 cases with no transition metal, which passed, and by 20 (24%) in 14 with one, which missed. Its 16 rates of abstraction are off threefold on average, which passed. Its 12 other rates are off twentyfold, and their changes between like cases by 106%, which missed. The worst are its only two of transition metals: Ti(NMe2)4 with NH3 is ten million times too slow, for no known reason, and Fe(CO)4 with H2, which changes spin, 20,000 times too fast. Its 20 activation energies are off by 7 kJ/mol (42%), which missed. In that order CCSD(T), which lacks that Ti case, is off by 6%, 16%, elevenfold, eightfold and 21%. Four more cases have no calculated rate. Nearly all the rates are of silanes and germanes, and none is of Mo, W, Ru, Rh or Ir, nor of an exchange between centres, a silylation, an addition to an oxo or a transfer of O.", "In 47 random cases with a rate, most of them small, a separate search from other random starts gave one over ten times higher in 1 (2%), by 300,000 times, and over ten times lower in 2.", "DFT refines only the potential's lowest saddle for a stage, unless that fails. "], "molecules": {"WH2Cp2": {"spin": "singlet", "reacting_bonds": ["W–H 1.70 Å, order 0.90"], "charges_e": ["W +0.17"], "dipole_D": 1.55, "symmetry_number": 2}, "HCOOH": {"spin": "singlet", "reacting_bonds": ["H–O 0.97 Å, order 0.95"], "dipole_D": 1.52, "symmetry_number": 1}, "WH(HCOO)Cp2": {"spin": "singlet", "reacting_bonds": ["W–O 2.11 Å, order 0.62; summed over that group's 2 donor atoms, 0.71"], "charges_e": ["W +0.33"], "dipole_D": 3.75, "symmetry_number": 1}, "H2": {"spin": "singlet", "reacting_bonds": ["H–H 0.76 Å, order 1.00"], "dipole_D": 0.0, "symmetry_number": 2}}, "reaction_enthalpy_at_298_K_kJ_mol": {"ωB97M-V": -23.8, "PW6B95-D3(BJ)": -25.7, "PBE0-D3(BJ)": -13.4, "r²SCAN-D4": -31.0, "range": "17.6 kJ/mol, 75% of their mean size", "signs": "agree"}, "of_which_zero_point_kJ_mol": -18.5, "reaction_entropy_at_298_K_J_mol_K": -50.1, "ωB97M-V_reaction_free_energy_at_1_bar_kJ_mol": {"100 °C": -4.7, "200 °C": 0.4, "300 °C": 5.2, "400 °C": 9.8}, "paths": [{"whole_spin": "singlet", "tries": 208, "path": "The lowest found. A lower one may exist.", "stages": [{"imaginary_mode_cm-1": "538i", "enthalpy_over_the_free_reactants_at_298_K_kJ_mol": {"ωB97M-V": 144.7, "PW6B95-D3(BJ)": 138.6, "PBE0-D3(BJ)": 148.3, "r²SCAN-D4": 135.2, "range": "13.1 kJ/mol, 9% of their mean size", "signs": "agree"}, "of_which_zero_point_kJ_mol": -10.2, "entropy_at_298_K_J_mol_K": -155.9, "parting": ["W–H 2.31 Å, order 0.20", "H–O 1.84 Å, order 0.00"], "forming": ["W–O 2.78 Å, order 0.23; summed over that group's 2 donor atoms, 0.27", "H–H 0.78 Å, order 0.81"], "other_bonds_between_the_two": ["W–H 2.43 Å, order 0.16"], "charge_on_the_first_reactants_atoms_e": 0.54, "structure_Å": "W 0.00 0.00 0.00; C -2.09 -0.95 -0.33; H -2.95 -0.50 0.17; C -1.62 -0.61 -1.61; H -2.05 0.17 -2.24; C -0.39 -1.28 -1.86; H 0.21 -1.21 -2.76; C -0.09 -2.10 -0.70; H 0.73 -2.82 -0.63; C -1.16 -1.89 0.23; H -1.28 -2.41 1.17; C 1.69 1.04 1.13; H 2.58 1.44 0.64; C 0.52 1.78 1.46; H 0.31 2.80 1.15; C -0.41 0.93 2.09; H -1.43 1.19 2.36; C 0.21 -0.37 2.18; H -0.21 -1.23 2.70; C 1.52 -0.31 1.58; H 2.27 -1.09 1.58; H 0.53 1.58 -1.60; H 1.39 -0.05 -0.94; O -3.27 1.61 1.04; C -2.80 2.32 0.15; H -3.37 3.23 -0.16; O -1.70 2.15 -0.48; H -0.13 1.96 -1.43"}], "lowest_complexes_found": [{"what": "the reactants' complex", "enthalpy_over_the_free_reactants_at_298_K_kJ_mol": {"ωB97M-V": -40.7, "PW6B95-D3(BJ)": -38.6, "PBE0-D3(BJ)": -42.1, "r²SCAN-D4": -40.4, "range": "3.5 kJ/mol, 9% of their mean size", "signs": "agree"}, "entropy_at_298_K_J_mol_K": -151.0, "parting": ["W–H 1.71 Å, order 0.88", "H–O 1.00 Å, order 0.88"], "forming": ["W–O 3.68 Å, order 0.00", "H–H 1.75 Å, order 0.00"], "charge_on_the_first_reactants_atoms_e": 0.08}]}], "rates": {"°C": [100, 200, 300, 400], "log10_rate_constant_cm3_per_molecule_and_s": {"ωB97M-V": [-34.8, -30.4, -27.4, -25.3], "PW6B95-D3(BJ)": [-33.9, -29.7, -26.9, -24.9], "PBE0-D3(BJ)": [-35.3, -30.8, -27.8, -25.6], "r²SCAN-D4": [-33.5, -29.3, -26.6, -24.6], "range": [1.8, 1.5, 1.2, 1.0]}, "ωB97M-V_log10_chance_per_collision": [-25.3, -21.0, -18.1, -16.0], "ωB97M-V_limited_at_300_°C_by": "a saddle", "ωB97M-V_tunnelling_factor_at_the_highest_saddle": [1.2, 1.1, 1.1, 1.1]}, "run_times": ["search over shapes, conformers and spins, with the learned potential OrbMol-v2, 3 runs (2 to 23 atoms): 12 to 240 s each on 4 vCPUs (AMD EPYC, Intel Xeon).", "ωB97X-D3(BJ) relaxations and vibrations, and single points in four functionals, in PySCF (23 atoms): 2,770 s on 8 vCPUs (Intel Xeon).", "ωB97X-D3(BJ) relaxations and vibrations, and single points in four functionals, in PySCF, 2 runs (2 to 5 atoms): 8 to 63 s each on 4 vCPUs (AMD EPYC).", "search over shapes, conformers and spins, with the learned potential OrbMol-v2 (26 atoms): 345 s on 16 vCPUs (AMD EPYC).", "ωB97X-D3(BJ) relaxations and vibrations, and single points in four functionals, in PySCF (26 atoms): 4,539 s on 16 vCPUs (Intel Xeon).", "search for a reaction's path, with the learned potential OrbMol-v2, 2 runs (28 atoms): 1,335 to 2,097 s each on 16 vCPUs (AMD EPYC, Intel Xeon).", "ωB97X-D3(BJ) saddle search and vibrations, and single points in four functionals, in PySCF (28 atoms): 3,081 s on 16 vCPUs (AMD EPYC).", "ωB97X-D3(BJ) relaxation of a complex, its vibrations, and single points in four functionals, in PySCF (28 atoms): 3,417 s on 16 vCPUs (Intel Xeon)."]}